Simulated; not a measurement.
{"formula": "KGd2NbO6", "space_group": "C2/m", "property": "magnetic ground state among collinear orders", "method": {"name": "r²SCAN", "program": "dft", "known_error": "On compounds whose moments are Gd's in our tests, it told rightly whether a magnet has a net moment or is an antiferromagnet in 74 of 88, and gave a net moment to 14 of the 68 antiferromagnets. Its competing phases and elements may have used any of our builds. Put on one zero, their energies agreed within 0.13 meV per atom in nine of ten, but about one magnetic run in fifty ended in another state."}, "notes": ["The moments are spins alone, and a site's is that within a sphere whose radius is about 0.4 of its atom's shortest bond.", "A label such as Gd1 counts that element's sites, in the structure's order.", "In a wide-gap oxide of Ti, V, Nb, Ta, Mo or W, the gap in r²SCAN is typically 0 to 15% below the measured edge of absorption, by our tests."], "caution": "Some of these results are doubtful; see the notes after them.", "values": {"magnetic_order": "antiferromagnetic", "kind_of_order_is_decided_in_this_method": true, "net_moment_μB_per_formula_unit": 0.0, "site_moments_μB": {"Gd1": [6.87, -6.87], "Gd2": [6.85, -6.85]}, "list_of_orders": [{"order": "spins opposed in all of the Gd2–Gd2 pairs at 3.54 Å, all of the Gd1–Gd2 pairs at 3.76 Å, all at 3.98 Å and none of the Gd2–Gd2 pairs at 6.10 Å", "energy_meV_per_magnetic_atom": -2.1}, {"order": "spins opposed in all of the Gd2–Gd2 pairs at 3.54 Å, all of the Gd1–Gd2 pairs at 3.76 Å, all at 3.98 Å and all of the Gd2–Gd2 pairs at 6.10 Å", "energy_meV_per_magnetic_atom": -2.1}, {"order": "the ground state's order (spins opposed in all of the Gd2–Gd2 pairs at 3.54 Å, all of the Gd1–Gd2 pairs at 3.76 Å, none at 3.98 Å and all of the Gd2–Gd2 pairs at 6.10 Å)", "energy_meV_per_magnetic_atom": -2.1}, {"order": "parallel spins", "energy_meV_per_magnetic_atom": 0}]}, "structure": {"cell": {"a": 12.379, "b": 5.614, "c": 8.597, "beta": 105.76}, "sites": [["K", "4i", 0.1156, 0, 0.4775], ["Gd", "4i", 0.1283, 0, 0.9307], ["Gd", "4i", 0.4126, 0, 0.7993], ["Nb", "4i", 0.3408, 0, 0.2971], ["O", "4g", 0, 0.2501, 0], ["O", "4i", 0.328, 0, 0.5051], ["O", "8j", 0.0476, 0.2648, 0.7111], ["O", "8j", 0.2333, 0.2366, 0.1659]], "relaxed_in": "r²SCAN", "starting_structure": "a guess, made by putting other elements into another crystal's structure, and relaxing or resizing it with learned potentials"}, "ground_state": {"method": "r²SCAN", "program": "dft", "energy_above_hull_meV_per_atom": 0}, "notes_on_the_results": {"notes": ["By their coarse meshes of k-points, the list's energies can be several meV off.", "Spins are opposed in all of the Gd2–Gd2 pairs at 3.54 Å and in all of the Gd1–Gd1 pairs at 3.68 Å. The spins form (001) layers 1.1 to 5.0 Å apart, two up and two down.", "This is the lowest state found from 26 collinear starts. The list's distances and energies, per Gd, are from rougher runs with fewer k-points, on the structure relaxed from parallel spins. With the full k-points, and relaxed only where that promised a gain, this state lies 2.1 meV per Gd below parallel spins. Relaxing this order promised next to no gain, so its structure is the one to which the parallel start relaxed. The list leaves out further states, from −2.0 up."]}}